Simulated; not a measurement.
{"formula": "Fr2RbSbBr6", "space_group": "Fm-3m", "property": "effective masses", "method": {"name": "r²SCAN+rVV10 without spin–orbit coupling or phonons, as the bare bands' conductivity masses, averaged over each edge's carriers at 300 K", "program": "The DFT code and BoltzTraP2 26.3.1", "known_error": "In our tests against HSE06 with spin–orbit coupling, r²SCAN's mean masses were 8% off for the electrons of 12 semiconductors and 13% off for the holes of nine, which were mostly too light."}, "notes": ["The distance to the next band is the least at one k-point, among the states within 0.1 eV of the edge.", "Spin–orbit coupling on its heavy atoms can change the masses markedly.", "The remaining notes are on the crystal's structure and ground state.", "Nearly all the compounds of Fr from which the hull is built are copies of like elements' compounds, so a missing competing phase is likelier than usual.", "The gap of a halide in r²SCAN+rVV10 is typically 25 to 35% too narrow, by our tests.", "With spin–orbit coupling a gap in r²SCAN+rVV10 is usually too narrow, so it needn't be nearer the real one than the gap without."], "structure": {"cell": {"a": 11.899}, "sites": [["Fr", "8c", 0.25, 0.25, 0.25], ["Rb", "4a", 0, 0, 0], ["Sb", "4b", 0.5, 0.5, 0.5], ["Br", "24e", 0.2663, 0, 0]], "relaxed_in": "r²SCAN+rVV10", "starting_structure": "a guess, made by putting other elements into another crystal's structure, with its cell estimated from like compounds, by learned potentials and a fit to DFT's volumes"}, "values": {"electron_mass_mₑ": 0.6, "electron_density_of_states_mass_mₑ": 1.4, "effective_density_of_conduction_states_at_300_K_per_cm3": 4.1e+19, "conduction_bottom_at": "L", "distance_to_the_next_conduction_band_eV": 0.43, "hole_mass_mₑ": 1.5, "hole_density_of_states_mass_mₑ": 3.4, "effective_density_of_valence_states_at_300_K_per_cm3": 1.6e+20, "valence_top_at": "L", "distance_to_the_next_valence_band_eV": 1.04}, "ground_state": {"method": "r²SCAN+rVV10", "program": "dft", "energy_above_hull_meV_per_atom": 55, "magnetic_order": "none"}, "run_times": {"this_property": ["r²SCAN+rVV10 single point with band energies, 2 runs (10 atoms, 3×3×3 k-mesh): 28 s (bands at 3 k-points) and 39 s (bands at 10 k-points) on 4 vCPUs (Intel Xeon).", "r²SCAN+rVV10 single point with band energies, 4 runs (10 atoms, 3×3×3 k-mesh): from 15 s (bands at 61 k-points) to 71 s (bands at 320 k-points) on 16 vCPUs (Intel Xeon), summing to 2.9 min.", "BoltzTraP2, band interpolation and Boltzmann transport (10 atoms, 4 bands, 167 irreducible k-points): 8 s on 4 vCPUs (Intel Xeon).", "Together these used 52 vCPU-minutes."]}}